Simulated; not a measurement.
{"formula": "TeAt3", "space_group": "C2/m", "property": "relaxed structure and formation energy", "method": {"name": "r²SCAN+rVV10", "program": "our DFT code", "known_error": "On crystals of molecules or chains in our tests, it missed measured formation enthalpies by 0.07 eV per atom and volumes by 3% on average."}, "notes": ["The values with spin–orbit coupling rest on a further run, with no atom moved. All the others leave it out. In our tests on six compounds, our DFT code and VASP differed by 0.01 eV per atom on average in the coupling's effect on the formation energy.", "The hull is built from a list of measured and predicted phases of these elements, in the same method. Most of those were relaxed by a learned potential and then loosely by DFT, which in a few left the potential's cell as it was.", "A label such as At1 counts that element's sites, in the structure's order.", "Nearly all the compounds of At from which the hull is built are copies of like elements' compounds, so a missing competing phase is likelier than usual.", "Spin–orbit coupling, left out unless a result names it, is strong in At. In our r²SCAN tests it raised four astatides' formation energies by 0.2 eV per At atom, lowered KAtF₄'s by as much, and narrowed the astatides' gaps by up to 0.9 eV.", "Astatine has no stable isotope, so this crystal is radioactive.", "Its two gaps alone don't show whether spin–orbit coupling has inverted the bands.", "Without spin–orbit coupling, a narrow gap in r²SCAN+rVV10 of a compound of Sb, Te, Hg or Tl can be too wide as well as too narrow.", "With spin–orbit coupling a gap in r²SCAN+rVV10 is usually too narrow, unless the bands are inverted, so it needn't be nearer the real one than the gap without."], "values": {"formation_energy_eV_per_atom": -0.027, "energy_above_hull_meV_per_atom": 0, "band_gap_eV": 1.01, "gap_is_direct": false, "least_direct_gap_eV": 1.27, "density_g_per_cm3": 6.78, "volume_Å3_per_atom": 46.41, "magnetic_order": "none", "formation_energy_with_spin_orbit_eV_per_atom": -0.012, "band_gap_with_spin_orbit_eV": 0.76, "least_direct_gap_with_spin_orbit_eV": 0.94, "dimensions_of_bonding": 1, "is_polar": false, "nearest_neighbours_Å": {"Te–Te": 2.83, "Te–At": 2.94, "At–At": 3.21}, "neighbours": {"Te": "1 Te at 2.83 Å and 2 At at 2.94 Å", "At1": "2 At at 3.21 Å (110° apart)", "At2": "1 Te at 2.94 Å and 1 At at 3.21 Å (Te–At–At 173°)"}, "lowest_mixture_of_other_formulas": [{"formula": "TeAt4", "space_group": "P2_1/c", "share_of_atoms": 0.833, "formation_energy_eV_per_atom": -0.02, "structure_is_by_analogy": true}, {"formula": "TeAt", "space_group": "C2/m", "share_of_atoms": 0.167, "formation_energy_eV_per_atom": -0.02, "structure_is_by_analogy": true}], "energy_above_that_mixture_meV_per_atom": -7}, "structure": {"cell": {"a": 16.142, "b": 10.073, "c": 4.632, "beta": 99.56}, "sites": [["Te", "4i", 0.0857, 0, 0.1295], ["At", "4i", 0.3111, 0, 0.4806], ["At", "8j", 0.1254, 0.2386, 0.8135]], "relaxed_in": "r²SCAN+rVV10", "before_relaxation": {"source": "a guess, made by putting other elements into another crystal's structure, with its cell estimated from like compounds, by learned potentials and a fit to DFT's volumes", "space_group": "Cm", "cell": {"a": 16.377, "b": 9.383, "c": 5.366, "beta": 102.69}, "sites": [["Te", "2a", 0, 0, 0], ["Te", "2a", 0.1656, 0, 0.2646], ["At", "2a", 0.3981, 0, 0.6023], ["At", "2a", 0.7454, 0, 0.6257], ["At", "4b", 0.1985, 0.2358, 0.9484], ["At", "4b", 0.4578, 0.2657, 0.2964]]}}, "notes_on_the_results": {"notes": ["DFT reaches this structure both by itself and after a learned potential has taken the relaxation's first steps. No distortion of lower symmetry was looked for, except any that an order of spins or orbitals brings, so the crystal may be unstable against one.", "The crystal's relaxation began in space group Cm with 8 atoms in the primitive cell, and ended within 0.03 Å of the higher symmetry of space group C2/m.", "The strongest bonds, judged by their lengths, form chains, and the shortest contact between those is Te–At at 3.73 Å.", "The formation energy is relative to trigonal Te and solid At₂ (a calculated form, as the solid has never been made).", "Another structure of this formula, one built by analogy with a form of TeBr₃, in space group Cm, made of separate Te₂At₆ molecules, lies 44 meV per atom above the crystal.", "No moments survive from a start with parallel spins.", "The band gap is indirect, from the zone-boundary point k = (1, 0, −0.5) to a point near k = (0.33, 0, −0.12). The least direct gap lies at the zone-boundary point k = (1, 0, −0.5). Here k is in the reciprocal axes of the conventional cell."]}, "run_times": {"relaxation_and_ground_state": ["The learned potential PET-MAD, first guess at the structure, which DFT may not use (8 atoms): 19 s on 4 vCPUs (AMD EPYC).", "Our DFT code, r²SCAN+rVV10 single point, 3 runs (8 atoms): from 14 s (16 k-points) to 74 s (32 k-points, spin-polarised) on 4 vCPUs (AMD EPYC), summing to 2.7 min.", "Our DFT code, r²SCAN+rVV10 relaxation, unconverged (8 atoms, 30 k-points, 30 steps): 3.9 min on 16 vCPUs (AMD EPYC).", "Our DFT code, r²SCAN+rVV10 relaxation, 2 runs (8 atoms): 2.6 min (32 k-points, 20 steps) and 4.9 min (112 k-points, 18 steps) on 16 vCPUs (AMD EPYC).", "Our DFT code, r²SCAN+rVV10 relaxation, 3 runs (8 atoms): from 32 s (16 k-points, 2 steps) to 8.6 min (16 k-points, 37 steps) on 4 vCPUs (AMD EPYC), summing to 15 min.", "Our DFT code, r²SCAN+rVV10 single point with band energies (8 atoms, 32 k-points, bands at 80 k-points): 11 s on 16 vCPUs (AMD EPYC).", "Our DFT code, r²SCAN+rVV10 single point with band energies, 2 runs (8 atoms, 32 k-points): 21 s (bands at 10 k-points) and 28 s (bands at 35 k-points) on 4 vCPUs (AMD EPYC).", "Our DFT code, r²SCAN+rVV10+SOC single point with band energies, 2 runs (8 atoms, 16 k-points): 81 s (bands at 12 k-points) and 10 min (with a search for the band edges over many further k-points) on 16 vCPUs.", "Together these used 7.4 vCPU-hours."]}}